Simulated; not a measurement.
{"series": "Adsorption of the dimethylaminosilanes on 4H-SiC(0001), with one OH on each top Si atom", "what_changes": "the number of amino groups", "about": "These values are gathered from the members' own records, and the series may have further members that aren't given here. A pair of members is compared in the methods that have both. The methods disagree on it if two put it in opposite orders, each by more than any stated margin, and it's otherwise too close to tell if one is within that margin. Signs are counted likewise. A percentage is null where the mean size is within the margin. Agreement between methods doesn't show that they're right.", "quantities": [{"quantity": "adsorption energy, in eV", "methods_and_checks": ["Plane-wave PAW DFT, with one adsorbate in a periodic slab's cell. A learned potential proposed the poses, r²SCAN+rVV10 relaxed the best, and the other functionals took its lowest structure, which they relaxed again on metals and left as it was elsewhere, so another form may be lower in them. Each value is for the lowest structure found in which the adsorbate stays whole, counted from the clean slab and the free adsorbate, and is negative for binding. A member that reacted in every start, or in effect in its lowest structure, is missing. Reactions weren't searched for and no barrier was calculated, so a member with no remark on a lower product may be only metastable too. Members can also differ in their cell, as each one's coverage shows, and unlike surfaces in their slab's thickness and in how fully they're ended."], "members": [{"member": "SiH4", "note": "1.0 per nm²; no bond to the surface; its class is unchecked against measurements", "r²SCAN+rVV10": -0.2, "rev-vdW-DF2": -0.18, "RPBE-D3": -0.2, "HSE06-D3": -0.24, "ωB97M-V": -0.23}, {"member": "SiH3(NMe2)", "note": "1.0 per nm²; hydrogen-bonded; its class is unchecked against measurements", "r²SCAN+rVV10": -0.54, "rev-vdW-DF2": -0.49, "RPBE-D3": -0.46, "HSE06-D3": -0.54, "ωB97M-V": -0.57}, {"member": "SiH(NMe2)3", "note": "1.0 per nm²; no bond to the surface; its class is unchecked against measurements", "r²SCAN+rVV10": -0.63, "rev-vdW-DF2": -0.52, "RPBE-D3": -0.57, "HSE06-D3": -0.61, "ωB97M-V": -0.69}], "agreement": {"margin": 0.05, "all methods": {"on_each_member's_sign": {"agree": 3, "disagree": 0}, "on_each_pair's_order": {"agree": 2, "disagree": 0, "too_close_to_tell": 1}}, "rev-vdW-DF2 against r²SCAN+rVV10": {"on_each_member's_sign": {"agree": 3, "disagree": 0}, "on_each_pair's_order": {"agree": 2, "disagree": 0, "too_close_to_tell": 1}, "mean_difference": 0.06, "mean_absolute_difference_as_percent_of_the_mean_size": 13.1, "mean_absolute_difference_in_changes_between_members_as_percent_of_their_mean_size": 20.9}, "RPBE-D3 against r²SCAN+rVV10": {"on_each_member's_sign": {"agree": 3, "disagree": 0}, "on_each_pair's_order": {"agree": 3, "disagree": 0}, "mean_difference": 0.0467, "mean_absolute_difference_as_percent_of_the_mean_size": 10.2, "mean_absolute_difference_in_changes_between_members_as_percent_of_their_mean_size": 18.6}, "HSE06-D3 against r²SCAN+rVV10": {"on_each_member's_sign": {"agree": 3, "disagree": 0}, "on_each_pair's_order": {"agree": 3, "disagree": 0}, "mean_difference": -0.00667, "mean_absolute_difference_as_percent_of_the_mean_size": 4.4, "mean_absolute_difference_in_changes_between_members_as_percent_of_their_mean_size": 14.0}, "ωB97M-V against r²SCAN+rVV10": {"on_each_member's_sign": {"agree": 3, "disagree": 0}, "on_each_pair's_order": {"agree": 3, "disagree": 0}, "mean_difference": -0.04, "mean_absolute_difference_as_percent_of_the_mean_size": 8.8, "mean_absolute_difference_in_changes_between_members_as_percent_of_their_mean_size": 7.0}}}]}